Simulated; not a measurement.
{"subject": "Segregation of B to the Σ3 (112)[1-10] symmetric tilt boundary of Ir (fcc)", "series": ["Guests at the Σ3 (112)[1-10] symmetric tilt boundary of Ir (fcc), in which the guest changes", "B at the grain boundaries of Ir (fcc), in which the boundary changes", "B at the Σ3 (112)[1-10] symmetric tilt boundary of fcc metals, in which the host changes"], "method": "Plane-wave PAW r²SCAN, at a cutoff of 570 eV, with no spin–orbit coupling, zero-point energy or entropy. The periodic cell has 128 sites and one guest for every 0.72 nm² of the boundary, 8.6 Å from its images. Its size is fixed, and its second boundary, whose atoms are held, is 12.8 Å away. The learned potential PET-MAD proposed forms at the boundary from 53 starts. r²SCAN relaxed 6 of those forms, mostly the likeliest to be lowest. The perfect crystal, in a cell of 108 sites, was searched likewise. The starts had the guest both on sites and in holes, and an atom that it replaces goes to the perfect crystal. A guest beside a vacancy wasn't tried, and a large one may lie lower there. Relaxations ran to 0.015 eV/Å, looser than the program's default, on 5 k-points with a Gaussian smearing of 0.25 eV. Each energy is a single point on 31 k-points, at a smearing of 0.15 eV, with a search for lower electronic states, extrapolated to no smearing. In those the program solves a few k-points and interpolates to the rest, which isn't its default, and the search's trials take a coarser mesh. The other cells' meshes are about as dense. The other methods are such single points on r²SCAN's lowest structures, scaled to their own volume of Ir: PBEsol (330 eV, lengths × 0.9959) and RPBE (330 eV, lengths × 1.011). Neighbours are an element's atoms up to 1.25 times as far as its nearest. A segregation energy is a form's energy less that of the guest's lowest form in the perfect crystal, so a negative one means that the boundary binds it. Whether the guest would dissolve or precipitate isn't tested.", "known_errors": "In our tests on 14 cases in metals, twice the area moved the lowest segregation energy by 0.04 eV on average (6% of the mean size, and at most 0.20 eV), and the change in the work of separation by 0.05 eV on average (5% of the mean size, and at most 0.39 eV). Harder searches on other potentials found a form over 0.05 eV lower, in the bulk or at the boundary, in none of 40 random cases, and on the faces in 1 of 40.", "lab_check": "This sort missed its lab check, of segregation energies in metals. Differences between guests' enthalpies in one metal were off by 0.43 eV, or 139% of their measured size. The median of three of our higher-energy boundaries stood for a polycrystal. Ours is the lowest site's energy at 0 K, while a measurement is made hot, and averages over many sites.", "clean_boundary": {"method": "r²SCAN", "crystal": "fcc", "sigma": 3, "disorientation_deg": 60.0, "energy_J_m2": 0.97, "excess_volume_A": 0.23, "work_of_separation_J_m2": 4.98, "roomiest_hole_radius_A": 2.07, "roomiest_hole_radius_in_the_bulk_A": 1.92, "repeat_in_coincidence_cells": 1, "found_by": "A search of 2,336 trials on interatomic potentials, ranked by the learned PET-MAD, varied the grains' slide, the boundary's number of atoms and its repeat, at the crystal's composition. r²SCAN relaxed the lowest candidates, and this is the lowest of those that ended soundly, or the simplest that ties with it."}, "in_the_perfect_crystal": [{"form": "interstitial", "r²SCAN": {"nearest_site_of_the_clean_cell_A": 1.92, "guest_to_neighbours_A": {"Ir": [2.05, 2.05, 2.05, 2.05, 2.05, 2.05]}, "guest_Voronoi_volume_A3": 8.6, "largest_move_of_the_host_A": 0.13, "guest_Bader_charge_e": 0.39}}, {"form": "in place of Ir", "r²SCAN": {"site_without_the_guest": {"neighbours": "12 Ir at a mean 2.72 Å", "Voronoi_volume_A3": 14.2}, "guest_off_that_site_A": 1.4, "guest_to_neighbours_A": {"Ir": [2.04, 2.04, 2.04, 2.04, 2.45]}, "guest_Voronoi_volume_A3": 12.5, "largest_move_of_the_host_A": 0.07, "guest_Bader_charge_e": 0.48, "above_the_lowest_eV": 0.61}}], "at_the_boundary": [{"form": "interstitial, 0.5 Å from the plane", "such_places_per_nm2": 11.05, "r²SCAN": {"nearest_site_of_the_clean_cell_A": 1.98, "guest_to_neighbours_A": {"Ir": [2.08, 2.11, 2.11, 2.25, 2.25, 2.36, 2.37]}, "guest_Voronoi_volume_A3": 9.8, "largest_move_of_the_host_A": 0.1, "guest_Bader_charge_e": 0.36, "segregation_energy_eV": -1.6}}, {"form": "interstitial, 0.2 Å from the plane", "such_places_per_nm2": 11.05, "r²SCAN": {"nearest_site_of_the_clean_cell_A": 1.64, "guest_to_neighbours_A": {"Ir": [1.97, 2.03, 2.03, 2.17, 2.18]}, "guest_Voronoi_volume_A3": 11.2, "largest_move_of_the_host_A": 0.38, "guest_Bader_charge_e": 0.48, "segregation_energy_eV": -0.53}}, {"form": "interstitial, 2.9 Å from the plane", "such_places_per_nm2": 11.05, "r²SCAN": {"nearest_site_of_the_clean_cell_A": 1.83, "guest_to_neighbours_A": {"Ir": [2.03, 2.05, 2.05, 2.06, 2.1, 2.1]}, "guest_Voronoi_volume_A3": 8.8, "largest_move_of_the_host_A": 0.19, "guest_Bader_charge_e": 0.44, "segregation_energy_eV": -0.41}}, {"form": "off its site, 0.8 Å from the plane, with one Ir site left empty 1.8 Å away", "such_places_per_nm2": 11.05, "r²SCAN": {"site_without_the_guest": {"neighbours": "10 Ir at a mean 2.69 Å", "Voronoi_volume_A3": 15.2}, "guest_off_that_site_A": 1.76, "guest_to_neighbours_A": {"Ir": [2.02, 2.1, 2.1, 2.21, 2.39]}, "guest_Voronoi_volume_A3": 12.8, "largest_move_of_the_host_A": 0.1, "guest_Bader_charge_e": 0.46, "segregation_energy_eV": -0.17}}, {"form": "off its site, 0.6 Å from the plane, with one Ir site (the roomiest) left empty 1.8 Å away", "such_places_per_nm2": 11.05, "r²SCAN": {"site_without_the_guest": {"neighbours": "11 Ir at a mean 2.73 Å", "Voronoi_volume_A3": 15.3}, "guest_off_that_site_A": 1.82, "guest_to_neighbours_A": {"Ir": [2.08, 2.17, 2.19, 2.2, 2.44, 2.54]}, "guest_Voronoi_volume_A3": 12.9, "largest_move_of_the_host_A": 0.06, "guest_Bader_charge_e": 0.41, "segregation_energy_eV": -0.12}}, {"form": "interstitial, 4.4 Å from the plane", "such_places_per_nm2": 11.05, "r²SCAN": {"nearest_site_of_the_clean_cell_A": 1.9, "guest_to_neighbours_A": {"Ir": [2.04, 2.04, 2.04, 2.04, 2.08, 2.08]}, "guest_Voronoi_volume_A3": 8.6, "largest_move_of_the_host_A": 0.14, "guest_Bader_charge_e": 0.4, "segregation_energy_eV": -0.07}}], "lowest_form": {"segregation_energy_eV": {"r²SCAN": -1.6, "PBEsol": -1.73, "RPBE": -1.45}, "agreement": "The methods agree on the sign. In r²SCAN, PBEsol and RPBE the boundary binds the guest. They span 0.28 eV, or 16% of the largest."}, "cohesion": {"method": "The cell is parted at the weakest cut that was found for the clean boundary (others may be as weak) by 13 Å of vacuum, with a dipole correction, and relaxed. The change in the work of separation is the guest's energy on the faces less that in its lowest form at the boundary (Rice and Wang's measure), so a positive one strengthens it and a negative one embrittles it. This is ideal brittle parting, with no plasticity, and it matters only as far as the guest gathers there. r²SCAN relaxed 2 of the potential's forms on the faces.", "lab_check": "This sort passed its lab check, of the sign of a guest's effect on cohesion in metals. Most of those measurements are loose, and the size of the change is unchecked.", "with_the_guest_in_its_lowest_form_on_or_just_under_either_face": {"form": "added, in the outermost plane of a face", "r²SCAN": {"guest_to_neighbours_A": {"Ir": [2.08, 2.08, 2.09, 2.09]}, "largest_move_of_the_host_A": 0.07, "guest_Bader_charge_e": 0.29, "change_in_work_function_eV": 0.07, "segregation_energy_eV": -2.08}, "change_in_work_of_separation_eV_per_guest": {"r²SCAN": -0.49, "PBEsol": -0.35, "RPBE": -0.33}, "at_this_coverage": {"r²SCAN": {"J_m2": -0.11, "percent_of_the_clean_work": -2.2}}, "agreement": "The methods agree on the sign. In r²SCAN, PBEsol and RPBE it lowers the work of separation of the boundary. They span 0.16 eV, or 33% of the largest."}, "with_the_guest_left_where_that_cut_finds_it": "the same form"}, "structure": {"about": "The lowest form at the boundary, relaxed in r²SCAN, in Å, from the guest outwards. The boundary is normal to z.", "cell": [[5.438, 6.66, 0.0], [-5.438, 6.66, 0.0], [0.0, 0.0, 25.569]], "atoms": "B 0.00 0.00 0.00; Ir 0.00 0.81 -1.92; Ir -1.38 -0.37 1.55; Ir 1.38 -0.37 1.56; Ir 1.39 -1.45 -1.01; Ir -1.39 -1.45 -1.01; Ir 1.37 1.92 0.07; Ir -1.38 1.92 0.07; Ir 0.00 -2.63 0.92; Ir 0.00 1.87 2.41; Ir -2.74 0.75 -1.86; Ir 2.74 0.75 -1.86; Ir 0.00 -1.49 -3.35; Ir 2.73 -2.60 0.92; Ir -2.73 -2.60 0.92; Ir 0.00 -0.37 3.96; Ir 2.72 1.85 2.40; Ir -2.73 1.84 2.40; Ir -1.37 2.99 -2.49; Ir 1.37 2.99 -2.49; Ir 0.00 4.09 0.91; Ir -1.36 -2.58 3.24; Ir 1.36 -2.58 3.24; Ir -4.07 -0.36 1.56; Ir 4.07 -0.36 1.56; Ir 4.08 -1.43 -1.01; Ir -4.08 -1.43 -1.01; Ir -1.37 0.74 -4.19; Ir 1.37 0.74 -4.19; Ir 2.71 -1.48 -3.32; Ir -2.72 -1.48 -3.32; Ir -1.35 -3.68 -2.49; Ir 1.35 -3.68 -2.49; Ir -2.72 -0.37 3.97; Ir 2.73 -0.37 3.97; Ir 1.36 -4.77 0.08; Ir -1.36 -4.77 0.08; Ir -1.36 1.85 4.76; Ir 1.36 1.85 4.76; Ir -1.36 4.08 3.24; Ir 1.36 4.08 3.24; Ir 0.00 -4.83 2.39; Ir 0.00 2.97 -4.87; Ir -4.08 0.75 -4.18; Ir 4.08 0.75 -4.18; Ir -1.36 -1.48 -5.69; Ir 1.36 -1.48 -5.69; Ir 0.00 -3.70 -4.88; Ir 0.00 5.18 -3.32; Ir 0.00 -2.60 5.58; Ir 0.00 -5.91 -1.84; Ir -2.72 2.97 -4.87; Ir 2.72 2.97 -4.87; Ir -1.36 -0.37 6.30; Ir 1.36 -0.37 6.30; Ir 0.00 0.73 -6.52; Ir -2.72 -2.60 5.58; Ir 2.72 -2.60 5.58; Ir 0.00 4.06 5.58; Ir -1.36 -4.82 4.76; Ir 1.36 -4.82 4.76; Ir -2.72 0.73 -6.52; Ir 2.72 0.73 -6.52; Ir -4.08 -1.48 -5.69; Ir 4.08 -1.48 -5.69; Ir 0.00 1.84 7.11; Ir 0.00 6.29 3.95; Ir -4.08 -0.37 6.30; Ir 4.09 -0.37 6.30; Ir -2.72 1.84 7.11; Ir 2.72 1.84 7.11; Ir -1.36 2.96 -7.22; Ir 1.36 2.96 -7.22; Ir 0.00 -1.48 -8.04; Ir -1.36 -3.70 -7.22; Ir 1.36 -3.70 -7.22; Ir -1.36 -2.60 7.93; Ir 1.36 -2.60 7.93; Ir 0.00 -4.81 7.11; Ir -2.72 -1.48 -8.04; Ir 2.72 -1.48 -8.04; Ir 0.00 -0.39 8.63; Ir 0.00 -5.93 -6.51; Ir -1.36 0.73 -8.87; Ir 1.36 0.73 -8.87; Ir -1.36 4.06 7.93; Ir 1.36 4.06 7.93; Ir -2.72 -0.39 8.63; Ir 2.72 -0.39 8.63; Ir 0.00 5.18 -8.05; Ir -1.36 1.84 9.48; Ir 1.36 1.84 9.48; Ir -4.08 0.73 -8.87; Ir 4.08 0.73 -8.87; Ir 0.00 2.94 -9.55; Ir 0.00 -3.72 -9.56; Ir -2.72 2.94 -9.56; Ir 2.72 2.94 -9.56; Ir -1.35 -1.49 -10.41; Ir 1.36 -1.49 -10.41; Ir 0.00 -2.62 10.31; Ir 0.00 6.27 8.63; Ir -1.36 -4.82 9.48; Ir 1.36 -4.82 9.48; Ir -2.72 -2.62 10.31; Ir 2.72 -2.62 10.31; Ir -1.36 -0.38 10.95; Ir 1.36 -0.38 10.95; Ir 0.00 4.04 10.32; Ir 0.00 0.71 -11.24; Ir -4.07 -1.49 -10.41; Ir 4.08 -1.49 -10.41; Ir -2.72 0.71 -11.24; Ir 2.72 0.71 -11.24; Ir -4.07 -0.38 10.95; Ir 4.08 -0.38 10.95; Ir 0.00 1.78 11.78; Ir -2.72 1.78 11.78; Ir 2.72 1.78 11.78; Ir -1.36 2.95 -11.87; Ir 1.36 2.95 -11.87; Ir -1.36 -3.71 -11.87; Ir 1.36 -3.71 -11.87; Ir 0.00 -5.95 -11.25; Ir 0.00 -4.88 11.78; Ir 0.00 -1.55 -12.71; Ir -2.72 -1.55 -12.71; Ir 2.72 -1.55 -12.71; Ir 0.00 5.11 -12.71"}, "run_times": ["relaxations with the learned potential PET-MAD, which propose the guest's sites, 3 runs (108 to 128 atoms): 107 to 174 s each on 16 vCPUs (AMD EPYC, Intel Xeon).", "r²SCAN relaxation, 3 runs (108 to 109 atoms): 135 to 345 s each on 8 vCPUs (AMD EPYC).", "r²SCAN single point, with a search for lower electronic states, in the DFT code, 9 runs (108 to 129 atoms): 302 to 1,707 s each on 16 vCPUs (AMD EPYC, Intel Xeon).", "PBEsol stresses of the perfect crystal, for its lattice, in the DFT code (1 atoms): 5 s on 16 vCPUs (AMD EPYC).", "PBEsol single point, with a search for lower electronic states, in the DFT code, 2 runs (108 to 109 atoms): 139 to 196 s each on 8 vCPUs (AMD EPYC).", "RPBE stresses of the perfect crystal, for its lattice, in the DFT code (1 atoms): 5 s on 16 vCPUs (AMD EPYC).", "RPBE single point, with a search for lower electronic states, in the DFT code, 2 runs (108 to 109 atoms): 145 to 190 s each on 8 vCPUs (AMD EPYC).", "r²SCAN relaxation, 4 runs (128 to 129 atoms): 14 to 19 s each on one H200.", "r²SCAN relaxation, 8 runs (128 to 129 atoms): 185 to 579 s each on 16 vCPUs (AMD EPYC, Intel Xeon).", "r²SCAN single point, with a search for lower electronic states, in the DFT code, 3 runs (128 to 129 atoms): 47 to 76 s each on one H200.", "PBEsol single point, with a search for lower electronic states, in the DFT code, 4 runs (128 to 129 atoms): 20 to 28 s each on one H200.", "RPBE single point, with a search for lower electronic states, in the DFT code, 4 runs (128 to 129 atoms): 20 to 26 s each on one H200."]}